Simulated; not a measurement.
{"material": "P6₃/mmc Al₅C₃N(0001) on Pnma Tl₂BeF₄(100)", "family": "junctions of semiconductors and insulators", "design": {"substrate": "Tl2BeF4", "film": "Al5C3N", "fit": 1}, "method": "One abrupt interface between two stoichiometric slabs in vacuum, at 0 K, with the film strained to the substrate. Indices are on the axes of each space group's standard setting. Each crystal was relaxed beforehand in r²SCAN+rVV10 in VASP. The learned potential PET-MAD ranked its faces and endings, and with D3 chose the arrangement, and but for magnetic metals and some other magnets set the film's thinning and inner displacements and each slab's far face, which DFT holds as they are. r²SCAN+rVV10 in our DFT code (PAW, 480 eV, dipole correction) relaxed up to 6 Å on each side of the interface, and the same atoms of each slab alone, for up to three pairs of endings. The values are those of the pair with the highest work of separation less the cost of its two cuts, which is the potential's less what the bare slabs gain in DFT. Band edges are those of the unstrained bulk crystals in HSE06, plus any spin–orbit shift from r²SCAN in VASP, lined up by the atoms' potentials in each slab's middle, and followed to the interface along any field there.", "check_against_measurements": {"summary": "The valence offsets were compared with published measurements on 103 pairs, whatever face was measured, and the conduction offsets on 40, many of them derived from measured gaps. They were 0.91 and 0.93 eV off (root mean square). Half of the valence offsets were within 0.38 eV, but 19 missed by over 1 eV, and the worst by 3.9 eV. Sorted afterwards, those with a face that is said to be made neutral by a partly filled plane, or with a warning of a field, did no better than predicting no change, and those with a gap of over 6 eV were about 1.2 eV off. The work and the dipole are unchecked. About a fifth of the library was added after this comparison: most of its magnets, ordered alloys and semimetals, every crystal of over 24 atoms, and those with Pr, Nd or a noble gas.", "properties": {"valence offset": {"bar": "missed, with a mean error in a change of 0.92 eV, against a bar of 0.35 and 1.76 for predicting no change", "least_change_taken_as_resolved": "0.95 eV"}, "conduction offset": {"bar": "missed, with a mean error in a change of 0.70 eV, against a bar of 0.35 and 1.42 for predicting no change", "least_change_taken_as_resolved": "0.95 eV"}}}, "warnings": ["Only those faces of Tl₂BeF₄ that have small cells were tried, so it may have one of lower energy.", "Nothing tests how far the two crystals would react in time, or whether this interface could be grown. Other faces, endings or oxygen contents can give very different values."], "caution": "Some of these results are doubtful; see the notes after them.", "substrate": {"formula": "Tl2BeF4", "space_group": "Pnma", "lattice_lengths_A": [7.598, 5.732, 10.187], "face": "(100)", "cells_in_the_ending": 1, "outer_planes_before_relaxing": "Tl, F at 0.4 Å, TlF₃ at 1.5 Å, Be₂ at 2.0 Å (the cut goes through a plane of Tl₂F, and leaves it partly filled, with Tl)", "on_the_relaxed_bare_face": "each element's outermost atom lies at a depth of 0.0 Å for Tl, 0.5 Å for F and 1.9 Å for Be", "hse06_gap_eV": 5.07, "r2scan_rvv10_gap_without_spin_orbit_coupling_eV": 4.61, "spin_orbit_coupling_included": true, "bare_ionisation_energy_eV": 7.09, "bare_electron_affinity_eV": 2.02}, "film": {"formula": "Al5C3N", "space_group": "P6_3/mmc", "lattice_lengths_A": [3.322, 3.322, 20.757], "face": "(0001)", "cells_in_the_ending": 1, "outer_planes_before_relaxing": "AlC, Al at 2.2 Å", "on_the_relaxed_bare_face": "each element's outermost atom lies at a depth of 0.0 Å for Al, 0.2 Å for C and 8.3 Å for N", "note": "The lattice lengths are the unstrained crystal's, and the bare levels the strained film's.", "hse06_gap_eV": 2.3, "r2scan_rvv10_gap_without_spin_orbit_coupling_eV": 1.8, "spin_orbit_coupling_included": false, "bare_ionisation_energy_eV": 4.97, "bare_electron_affinity_eV": 2.67}, "fit": "6 cells of Al₅C₃N(0001) on 1 of Tl₂BeF₄(100), with [1-100] along [010], in 58.4 Å² and 178 atoms; the film is strained by +2.2% and −0.4% in the plane and −0.2% along its normal", "values": {"valence_offset_eV": 2.96, "conduction_offset_eV": 0.2, "work_of_separation_J_per_m2": 0.58, "shortest_distance_across_A": 1.9, "interface_dipole_eV": 0.84, "alignment": "staggered (type II), with the lower conduction edge in Tl₂BeF₄ and the higher valence edge in Al₅C₃N"}, "standard_errors": {}, "definitions": {"valence_offset_eV": "The film's valence edge less the substrate's.", "conduction_offset_eV": "The film's conduction edge less the substrate's.", "work_of_separation_J_per_m2": "The energy to part the interface into two relaxed slabs, with the film still strained.", "shortest_distance_across_A": "The shortest distance between an atom of the substrate and one of the film.", "interface_dipole_eV": "How far joining raises the film's levels against the substrate's, from where a common vacuum level puts them."}, "search": ["the learned potential PET-MAD, with D3's dispersion, relaxed 32 placings of 2 pairs of endings, and has a work of separation of 0.66 J/m² for this one", "Tl₂BeF₄ ends, before relaxing and in one cell of its face, in Tl, F at 0.4 Å, TlF₃ at 1.5 Å, Be₂ at 2.0 Å (the cut goes through a plane of Tl₂F, and leaves it partly filled, with Tl)", "Al₅C₃N ends, before relaxing and in one cell of its face, in AlC, Al at 2.2 Å"], "other_endings": ["in the same DFT with Al₅C₃N ending in AlN, AlC at 2.1 Å, which ranks 0.18 J/m² behind: valence offset +2.76 eV, conduction offset +0.00 eV, dipole +1.05 eV and work of separation 0.40 J/m², with a bare ionisation energy of 5.38 eV for Al₅C₃N and Al–F nearest across (its joined cell's furthest atom, of F, moved 1.39 Å; less sure, for a rearranged joined cell)"], "bonding": "shortest distance across 1.90 Å (Al–F, the film's atom first); contacts within 1.17 times their covalent radii and 0.7 Å of both atoms' shortest: Al–F 5.1 per nm² at 1.90–1.97 Å, Al–Tl 1.7 per nm² at 2.76 Å", "structure": {"cell_A": [[5.732, 0.0, 0.0], [0.0, 10.187, 0.0], [0.0, 0.0, 53.76]], "symbols": "Tl F Tl F F F Be Be F F F Tl F Tl Tl F Tl F F F Be Be F F F Tl F Tl Tl F Tl F F F Be Be F F F Tl F Tl Tl F Tl F F F Be Be F F F Tl F Tl Tl F Tl F F F Be Be F F F Tl F Tl Al N Al C Al C Al C Al Al N Al C Al C Al C Al Al N Al C Al C Al C Al Al N Al C Al C Al C Al Al N Al C Al C Al C Al Al N Al C Al C Al C Al Al N Al C Al C Al C Al Al N Al C Al C Al C Al Al N Al C Al C Al C Al Al N Al C Al C Al C Al Al N Al C Al C Al C Al Al N Al C Al C Al C Al", "substrate_atoms": 70, "positions_from_the_learned_potential_A": [[4.24, 3.01, 6.93], [4.3, 6.34, 7.52], [4.28, 8.88, 8.31], [0.29, 1.89, 8.27], [2.81, 1.42, 8.28], [1.15, 9.67, 8.48], [4.28, 5.87, 8.96], [1.42, 0.96, 8.85], [4.25, 4.3, 9.06], [5.53, 6.4, 9.74], [3.03, 6.42, 9.72], [1.41, 4.27, 9.82], [1.44, 1.12, 10.4], [4.3, 1.88, 10.75], [1.42, 8.33, 10.89], [4.3, 9.25, 11.23], [4.29, 6.07, 12.28], [0.17, 3.58, 12.36], [2.7, 3.58, 12.37], [1.43, 5.74, 12.45], [4.3, 9.36, 12.78], [1.43, 4.26, 12.95], [4.3, 0.65, 13.28], [5.57, 8.68, 13.36], [3.03, 8.68, 13.36], [1.43, 0.93, 13.51], [1.43, 4.17, 14.49], [4.3, 3.15, 14.66], [1.43, 7.04, 14.87], [4.3, 6.01, 15.04], [4.3, 9.26, 16.02], [0.16, 1.51, 16.17], [2.7, 1.51, 16.17], [1.43, 9.53, 16.25], [4.3, 5.92, 16.58], [1.43, 0.83, 16.75], [4.3, 4.44, 17.08], [5.57, 6.6, 17.16], [3.03, 6.6, 17.16], [1.43, 4.17, 17.31], [1.43, 0.92, 18.29], [4.3, 1.94, 18.46], [1.43, 8.24, 18.66], [4.3, 9.27, 18.84], [4.3, 6.02, 19.82], [0.16, 3.59, 19.97], [2.7, 3.59, 19.97], [1.43, 5.75, 20.05], [4.3, 9.36, 20.38], [1.44, 4.27, 20.53], [4.34, 0.65, 20.89], [5.54, 8.62, 20.98], [3.02, 8.7, 20.98], [1.45, 1.04, 21.05], [1.39, 4.21, 22.07], [4.55, 3.56, 22.73], [1.42, 7.01, 22.59], [4.48, 6.82, 23.84], [4.25, 9.64, 23.43], [0.32, 1.85, 23.87], [2.6, 1.14, 24.81], [1.12, 9.68, 23.66], [4.89, 6.13, 25.14], [1.15, 0.76, 24.56], [5.58, 4.82, 24.83], [0.09, 7.1, 26.0], [3.61, 5.82, 26.04], [2.07, 3.62, 25.54], [0.45, 0.41, 25.95], [2.44, 8.34, 25.79], [1.38, 2.19, 46.69], [0.44, 0.49, 46.83], [0.44, 0.49, 44.81], [1.38, 2.19, 44.49], [1.39, 2.19, 42.58], [0.42, 0.5, 41.59], [2.32, 0.5, 40.6], [2.33, 0.5, 38.69], [0.4, 0.5, 38.4], [2.33, 0.5, 36.42], [0.4, 0.5, 36.42], [0.4, 0.5, 34.43], [2.33, 0.5, 34.15], [2.32, 0.48, 32.22], [0.44, 0.49, 31.26], [1.38, 2.16, 30.23], [1.39, 2.18, 28.27], [0.44, 0.48, 27.82], [1.38, 5.59, 46.69], [0.44, 3.89, 46.83], [0.44, 3.89, 44.81], [1.38, 5.59, 44.49], [1.39, 5.59, 42.58], [0.42, 3.89, 41.59], [2.32, 3.89, 40.6], [2.33, 3.89, 38.69], [0.4, 3.89, 38.4], [2.33, 3.89, 36.42], [0.4, 3.89, 36.42], [0.4, 3.89, 34.43], [2.33, 3.89, 34.15], [2.31, 3.89, 32.23], [0.42, 3.88, 31.23], [1.42, 5.61, 30.22], [1.39, 5.58, 28.28], [0.42, 3.89, 28.17], [4.25, 3.89, 46.69], [3.31, 2.19, 46.83], [3.31, 2.19, 44.81], [4.25, 3.89, 44.49], [4.25, 3.89, 42.58], [3.28, 2.19, 41.59], [5.18, 2.19, 40.6], [5.19, 2.19, 38.69], [3.26, 2.19, 38.4], [5.19, 2.19, 36.42], [3.26, 2.19, 36.42], [3.26, 2.19, 34.43], [5.19, 2.19, 34.15], [5.19, 2.21, 32.23], [3.28, 2.19, 31.25], [4.22, 3.92, 30.25], [4.22, 3.9, 28.32], [3.34, 2.17, 28.16], [1.38, 8.98, 46.69], [0.44, 7.28, 46.83], [0.44, 7.28, 44.81], [1.38, 8.98, 44.49], [1.39, 8.98, 42.58], [0.42, 7.29, 41.59], [2.32, 7.29, 40.6], [2.33, 7.29, 38.69], [0.4, 7.29, 38.4], [2.33, 7.29, 36.42], [0.4, 7.29, 36.42], [0.4, 7.29, 34.43], [2.33, 7.29, 34.15], [2.31, 7.29, 32.23], [0.43, 7.28, 31.26], [1.33, 8.96, 30.22], [1.38, 8.95, 28.26], [0.37, 7.24, 27.92], [4.25, 7.28, 46.69], [3.31, 5.59, 46.83], [3.31, 5.59, 44.81], [4.25, 7.28, 44.49], [4.25, 7.29, 42.58], [3.28, 5.59, 41.59], [5.18, 5.59, 40.6], [5.19, 5.59, 38.69], [3.26, 5.59, 38.4], [5.19, 5.59, 36.42], [3.26, 5.59, 36.42], [3.26, 5.59, 34.43], [5.19, 5.59, 34.15], [5.2, 5.57, 32.23], [3.28, 5.58, 31.28], [4.27, 7.23, 30.31], [4.23, 7.29, 28.42], [3.33, 5.62, 27.94], [4.25, 0.49, 46.69], [3.31, 8.98, 46.83], [3.31, 8.98, 44.81], [4.25, 0.49, 44.49], [4.25, 0.5, 42.58], [3.28, 8.98, 41.59], [5.18, 8.99, 40.6], [5.19, 8.98, 38.69], [3.26, 8.98, 38.4], [5.19, 8.99, 36.42], [3.26, 8.99, 36.42], [3.26, 8.99, 34.43], [5.19, 8.99, 34.15], [5.18, 8.98, 32.23], [3.28, 8.99, 31.23], [4.32, 0.53, 30.29], [4.29, 0.51, 28.37], [3.36, 9.01, 28.36]], "relaxed_positions_A": [[4.24, 3.01, 6.93], [4.3, 6.34, 7.52], [4.28, 8.88, 8.31], [0.29, 1.89, 8.27], [2.81, 1.42, 8.28], [1.15, 9.67, 8.48], [4.28, 5.87, 8.96], [1.42, 0.96, 8.85], [4.25, 4.3, 9.06], [5.53, 6.4, 9.74], [3.03, 6.42, 9.72], [1.41, 4.27, 9.82], [1.44, 1.12, 10.4], [4.3, 1.88, 10.75], [1.42, 8.33, 10.89], [4.3, 9.25, 11.23], [4.29, 6.07, 12.28], [0.17, 3.58, 12.36], [2.7, 3.58, 12.37], [1.43, 5.74, 12.45], [4.3, 9.36, 12.78], [1.43, 4.26, 12.95], [4.3, 0.65, 13.28], [5.57, 8.68, 13.36], [3.03, 8.68, 13.36], [1.43, 0.93, 13.51], [1.43, 4.17, 14.49], [4.3, 3.15, 14.66], [1.43, 7.04, 14.87], [4.3, 6.01, 15.04], [4.3, 9.26, 16.02], [0.16, 1.51, 16.17], [2.7, 1.51, 16.17], [1.43, 9.53, 16.25], [4.3, 5.92, 16.58], [1.43, 0.83, 16.75], [4.3, 4.44, 17.08], [5.57, 6.6, 17.16], [3.03, 6.6, 17.16], [1.43, 4.17, 17.31], [1.43, 0.92, 18.29], [4.3, 1.94, 18.46], [1.43, 8.24, 18.66], [4.3, 9.27, 18.84], [4.3, 6.02, 19.82], [0.16, 3.59, 19.97], [2.7, 3.59, 19.97], [1.43, 5.75, 20.05], [4.3, 9.36, 20.38], [1.44, 4.27, 20.54], [4.4, 0.65, 20.86], [5.52, 8.56, 20.95], [2.99, 8.73, 20.96], [1.44, 1.05, 21.11], [1.37, 4.22, 22.07], [4.62, 3.61, 22.75], [1.42, 7.07, 22.62], [4.56, 6.76, 23.74], [4.22, 9.6, 23.46], [0.32, 1.84, 23.78], [2.6, 1.15, 24.7], [1.13, 9.69, 23.55], [4.91, 6.11, 25.09], [1.15, 0.76, 24.48], [5.59, 4.77, 24.82], [0.11, 7.09, 25.92], [3.61, 5.84, 25.95], [2.13, 3.63, 25.47], [0.45, 0.39, 25.86], [2.42, 8.36, 25.83], [1.39, 2.18, 46.64], [0.45, 0.48, 46.78], [0.45, 0.48, 44.76], [1.39, 2.18, 44.44], [1.39, 2.19, 42.53], [0.42, 0.49, 41.54], [2.32, 0.49, 40.55], [2.34, 0.49, 38.63], [0.4, 0.49, 38.35], [2.33, 0.49, 36.36], [0.41, 0.49, 36.36], [0.4, 0.49, 34.38], [2.34, 0.49, 34.1], [2.33, 0.48, 32.17], [0.44, 0.49, 31.19], [1.39, 2.16, 30.16], [1.39, 2.18, 28.2], [0.44, 0.48, 27.76], [1.39, 5.58, 46.64], [0.45, 3.88, 46.78], [0.45, 3.88, 44.76], [1.39, 5.58, 44.44], [1.39, 5.58, 42.53], [0.42, 3.88, 41.54], [2.32, 3.88, 40.55], [2.34, 3.88, 38.63], [0.4, 3.88, 38.35], [2.33, 3.88, 36.36], [0.41, 3.88, 36.36], [0.4, 3.88, 34.38], [2.34, 3.88, 34.1], [2.32, 3.88, 32.18], [0.43, 3.88, 31.17], [1.43, 5.6, 30.15], [1.39, 5.57, 28.21], [0.42, 3.89, 28.09], [4.26, 3.88, 46.64], [3.32, 2.18, 46.78], [3.32, 2.18, 44.76], [4.25, 3.88, 44.44], [4.26, 3.88, 42.53], [3.29, 2.19, 41.54], [5.19, 2.19, 40.55], [5.2, 2.19, 38.63], [3.27, 2.19, 38.35], [5.2, 2.19, 36.36], [3.27, 2.19, 36.36], [3.27, 2.19, 34.38], [5.2, 2.19, 34.1], [5.2, 2.22, 32.18], [3.29, 2.19, 31.19], [4.23, 3.91, 30.19], [4.23, 3.89, 28.26], [3.34, 2.17, 28.09], [1.39, 8.97, 46.64], [0.45, 7.28, 46.78], [0.45, 7.28, 44.76], [1.39, 8.97, 44.44], [1.39, 8.98, 42.53], [0.42, 7.28, 41.54], [2.32, 7.28, 40.55], [2.34, 7.28, 38.63], [0.4, 7.28, 38.35], [2.33, 7.28, 36.36], [0.41, 7.28, 36.36], [0.4, 7.28, 34.38], [2.34, 7.28, 34.1], [2.31, 7.28, 32.18], [0.44, 7.28, 31.2], [1.33, 8.96, 30.16], [1.38, 8.95, 28.19], [0.36, 7.23, 27.87], [4.26, 7.28, 46.64], [3.32, 5.58, 46.78], [3.32, 5.58, 44.76], [4.25, 7.28, 44.44], [4.26, 7.28, 42.53], [3.29, 5.58, 41.54], [5.19, 5.58, 40.55], [5.2, 5.58, 38.63], [3.27, 5.58, 38.35], [5.2, 5.58, 36.36], [3.27, 5.58, 36.36], [3.27, 5.58, 34.38], [5.2, 5.58, 34.1], [5.21, 5.56, 32.18], [3.29, 5.57, 31.21], [4.28, 7.22, 30.25], [4.23, 7.29, 28.36], [3.33, 5.62, 27.88], [4.26, 0.48, 46.64], [3.32, 8.97, 46.78], [3.32, 8.97, 44.76], [4.25, 0.48, 44.44], [4.26, 0.49, 42.53], [3.29, 8.98, 41.54], [5.19, 8.98, 40.55], [5.2, 8.98, 38.63], [3.27, 8.98, 38.35], [5.2, 8.98, 36.36], [3.27, 8.98, 36.36], [3.27, 8.98, 34.38], [5.2, 8.98, 34.1], [5.19, 8.98, 32.18], [3.28, 8.98, 31.17], [4.32, 0.54, 30.23], [4.29, 0.5, 28.31], [3.37, 9.01, 28.34]], "largest_force_eV_per_A": 0.059}, "notes_on_the_results": {"warnings": ["Tl₂BeF₄'s bare levels, and so the dipole, are those of its partly filled plane, and may be far from a real surface's. So may the line-up, where the crystals hardly bond.", "The joined cell has rearranged, moving an atom of F in Tl₂BeF₄ by 1.5 Å, and another search could end elsewhere."]}, "run_times": ["structure search with the learned potential PET-MAD and D3 (178 atoms): 485 s on 16 vCPUs (AMD EPYC).", "r²SCAN+rVV10 potentials and edges of a bulk crystal in our DFT code, 2 runs (18 to 28 atoms): 10 s each on 16 vCPUs (AMD EPYC).", "HSE06 band edges of a bulk crystal in our DFT code (28 atoms): 10 s on 60 vCPUs (AMD EPYC).", "HSE06 band edges of a bulk crystal in our DFT code (18 atoms): 8 s on 16 vCPUs (AMD EPYC).", "r²SCAN+rVV10 relaxation of a slab in our DFT code, 5 runs (70 to 178 atoms): 118 to 895 s each on 16 vCPUs (Intel Xeon).", "r²SCAN+rVV10 single point of a slab in our DFT code, 5 runs (70 to 178 atoms): 38 to 288 s each on 16 vCPUs (Intel Xeon)."]}